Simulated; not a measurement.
{"property": "nucleation of a metal on a surface: a small cluster, flat against heaped", "metal": "In", "atoms": 3, "substrate": "α-cristobalite SiO₂(101) with 4.9 F per nm²", "series": ["In clusters on α-cristobalite SiO₂(101) with 4.9 F per nm², by the number of atoms", "Clusters of 3 atoms on α-cristobalite SiO₂(101) with 4.9 F per nm², by the metal", "Clusters of 3 In atoms, by the substrate"], "slab": "The slab was cut from the bulk crystal, with two sheets of tetrahedra. Its lowest layers are held at the bulk's places, and their cut bonds are capped with H. Its top was annealed with the learned potential PET-MAD-S 1.6, and r²SCAN+rVV10 then chose among several forms. Its cell has 104 atoms.", "method": "Plane-wave PAW DFT, with a dipole correction, a 2×2 k-mesh and 0.03 eV of Gaussian smearing, from which the energies are extrapolated to none. r²SCAN+rVV10 (cutoff 570 eV) chose the structures. PBEsol (510 eV) and rev-vdW-DF2 (510 eV) relaxed those again wherever they give a value, with no wider search. All are on r²SCAN+rVV10's lattice. In the DFT code each final energy had a search for lower electronic states with collinear spins, which doesn't try every magnetic order. There is no spin–orbit, zero-point or thermal term, and no vibrations were calculated. The free atom is in each method's lowest state, which needn't be the real atom's.", "search": "The learned potentials PET-MAD-S v1.6.0 and PET-OMat-S v1.0.0 (with D3) and a third one relaxed 390 random, grown and altered starts, and any that split or came within 4.3 Å of its periodic image was dropped. r²SCAN+rVV10 at 450 eV on a 1×1 k-mesh shifted off Γ began to relax 17 of their low structures, and went on with 9, of which 5 had the full settings. A potential also chose some of the relaxations' steps, but every structure here ends on DFT's own forces (at most 0.06 eV/Å, or 0.08 in the other relaxed methods).", "definitions": "A cluster is heaped if an atom sits on top of others, or stands over 1.2 Å above one and clearly further from the slab, so an upright one counts. Any other is called flat, and can be tilted, puckered or even three-dimensional. Either may be a saddle. One under which a bond of the slab has parted counts apart, as reacted. Reactions, alloying and defects weren't searched for. But for their difference, the energies are of the lower of flat and heaped, and a positive binding is a gain.", "known_errors": "This method missed our own marks against measurements. In r²SCAN+rVV10, dimers' binding on metals had a median error of 47% (0.09 eV; always guessing the measured median gives 34%), too strong in 6 of 14, with the right sign in 10 of 11 changes over 0.1 eV. Lone atoms' binding, nearly all on metals, had a median error of 26% (0.53 eV; always guessing the measured median gives 15%), too strong in 21 of 26, with the right sign in 48 of 62 changes over 0.1 eV. Whether the flat cluster of six is the lower gave the observed wetting in 50 of 59 pairs, and wrongly said 'wets' in 9 and 'does not wet' in 0, while guessing that metals alone are wetted gets 50. No nitride, silica or passivated face was among these. A search of twice the effort from another seed, on 25 random pairs of this sort, ended over 0.1 eV lower for 8 of 129 structures and as much higher for 1 (by at most 1.2 eV, or 11% of that one's binding against free atoms). It found 6 forms that the first hadn't, and missed 3. With a denser mesh (and a metal one layer thicker) or a wider sheet, the binding per atom of 12 clusters of four against free atoms moved by at most 0.09 eV (2%). Heaped less flat moved by at most 0.11 eV (10% of its mean size), but for one case whose new search missed the lowest heap, by 2.0 eV.", "doubts": ["Some of these results are doubtful; see the notes after them."], "note": "Its flat form's atoms differ in height by 1.3 Å, so that form isn't a level layer.", "energies_eV": {"heaped less flat, for the whole cluster (positive if flat is lower)": {"r²SCAN+rVV10": -0.03, "PBEsol": -0.01, "rev-vdW-DF2": 0.0}, "binding per atom, against lone adatoms": {"r²SCAN+rVV10": 0.89, "PBEsol": 0.99, "rev-vdW-DF2": 0.82}, "binding of the last atom, against a lone adatom": {"r²SCAN+rVV10": 1.49, "PBEsol": 1.67, "rev-vdW-DF2": 1.36}, "binding per atom, against free atoms": {"r²SCAN+rVV10": 1.18, "PBEsol": 1.16, "rev-vdW-DF2": 1.09}}, "agreement_on_the_sign": {"heaped less flat, for the whole cluster (positive if flat is lower)": "too close to tell, as a value is within 0.05 eV of zero", "binding per atom, against lone adatoms": "all 3 methods agree"}, "reacted_over_the_lowest_intact_in_r²SCAN+rVV10_eV": -0.28, "structures_in_r²SCAN+rVV10": {"surface_cell_ang": [[12.86, 0.0], [-2.05, 12.69]], "flat": {"shape": "planar", "raised_atoms": 0, "distances_between_neighbours_ang": [2.89, 2.93, 3.47], "each_atom's_nearest_in_the_slab_ang": ["F 3.48", "F 3.93", "O 3.54"], "heights_over_the_clean_slab's_highest_atom_but_H_ang": [2.13, 2.8, 1.5], "largest_move_of_a_slab_atom_but_H_ang": 0.04, "bader_charge_e": 0.14, "atoms'_Hirshfeld_moments_muB": [0.9, 1.0, 0.9], "moment_of_the_cell_muB": 3.0, "highest_filled_and_lowest_empty_level_on_the_mesh_from_the_vacuum_eV": [-4.01, -3.19], "binding_within_the_cluster_lifted_off_and_frozen_eV": 3.16, "binding_of_that_frozen_cluster_to_the_slab_eV": 0.37, "distance_to_its_periodic_image_ang": 9.6, "atoms_from_its_middle_ang": ["In 0.90 1.69 -0.01", "In -1.42 0.01 0.65", "In 0.52 -1.70 -0.64"], "nearest_slab_atoms_ang": ["F 2.75 0.28 -2.60", "O -1.29 -0.80 -3.55", "F 2.62 4.03 -2.15", "F -1.00 3.44 -2.59", "F -2.79 -2.36 -2.16"]}, "heaped": {"shape": "planar", "raised_atoms": 1, "distances_between_neighbours_ang": [2.9, 2.9, 3.44], "each_atom's_nearest_in_the_slab_ang": ["F 5.02", "O 3.49", "O 3.49"], "heights_over_the_clean_slab's_highest_atom_but_H_ang": [3.71, 1.64, 1.49], "largest_move_of_a_slab_atom_but_H_ang": 0.02, "bader_charge_e": 0.13, "atoms'_Hirshfeld_moments_muB": [1.1, 0.9, 0.9], "moment_of_the_cell_muB": 3.0, "highest_filled_and_lowest_empty_level_on_the_mesh_from_the_vacuum_eV": [-4.14, -3.23], "binding_within_the_cluster_lifted_off_and_frozen_eV": 3.16, "binding_of_that_frozen_cluster_to_the_slab_eV": 0.39, "distance_to_its_periodic_image_ang": 10.3, "atoms_from_its_middle_ang": ["In 0.48 0.40 1.43", "In -1.47 1.00 -0.64", "In 0.99 -1.40 -0.79"], "nearest_slab_atoms_ang": ["O -0.74 -0.53 -3.69", "F -2.25 -2.05 -2.29", "F 3.26 0.54 -2.74", "F -0.47 3.73 -2.75"]}, "reacted": {"shape": "planar", "distances_between_neighbours_ang": [3.04, 3.05], "each_atom's_nearest_in_the_slab_ang": ["F 2.26", "F 2.74, Si 2.75", "F 2.24"], "heights_over_the_clean_slab's_highest_atom_but_H_ang": [1.31, 0.86, 1.49], "slab_bonds_parted": {"F–Si": 1}, "largest_move_of_a_slab_atom_but_H_ang": 2.86, "bader_charge_e": 1.37, "atoms'_Hirshfeld_moments_muB": [0.3, 0.3, 0.2], "moment_of_the_cell_muB": 1.0, "highest_filled_and_lowest_empty_level_on_the_mesh_from_the_vacuum_eV": [-4.14, -3.11], "distance_to_its_periodic_image_ang": 9.3, "atoms_from_its_middle_ang": ["In 1.55 -1.60 0.09", "In 0.63 1.28 -0.36", "In -2.18 0.32 0.27"], "nearest_slab_atoms_ang": ["F -0.62 -1.16 -0.37", "Si 0.80 0.44 -2.97", "O -3.11 -0.09 -2.61", "O 0.60 -3.26 -2.61", "O 1.71 -0.94 -3.20"]}}, "lone_adatom": {"binding_against_the_free_atom_eV": {"r²SCAN+rVV10": 0.29, "PBEsol": 0.17, "rev-vdW-DF2": 0.27}, "in_r²SCAN+rVV10": {"each_atom's_nearest_in_the_slab_ang": ["O 3.19, F 3.39, F 3.42"], "heights_over_the_clean_slab's_highest_atom_but_H_ang": [1.31], "largest_move_of_a_slab_atom_but_H_ang": 0.06, "bader_charge_e": 0.1, "atoms'_Hirshfeld_moments_muB": [0.8], "moment_of_the_cell_muB": 1.0, "highest_filled_and_lowest_empty_level_on_the_mesh_from_the_vacuum_eV": [-3.29, -2.6]}}, "free_atom's_unpaired_electrons": {"r²SCAN+rVV10": 1.0, "PBEsol": 1.0, "rev-vdW-DF2": 1.0, "HSE06+D3(BJ)": 1.0}, "clean_slab_in_r²SCAN+rVV10": {"band_edges_from_the_vacuum_on_a_2x2_mesh_through_Gamma_eV": [-9.39, -2.32]}, "other_runs": "Those of the lone adatom, the clean slab and the other references are in this pair's record of two atoms, and each smaller cluster's in its own.", "notes_on_the_results": {"doubts": ["With 3 In a reacted structure lies lower in r²SCAN+rVV10, so the intact ones that the energies use are only metastable."]}, "run_times": ["relaxations with a learned potential, and not DFT, 4 runs (107 atoms): 1 to 6 s each on one shared H100.", "search for a cluster's structures on the learned potential PET-MAD-S v1.6.0 (107 atoms): 1,031 s on 8 vCPUs (AMD EPYC).", "search for a cluster's structures on the learned potential PET-OMat-S v1.0.0 (107 atoms): 644 s on 8 vCPUs (AMD EPYC).", "r²SCAN+rVV10 points of a first look at a cluster, in the DFT code, 9 runs (107 atoms): 187 to 351 s each on 8 vCPUs (AMD EPYC 9755, Intel Xeon).", "r²SCAN+rVV10 points of a first look at a cluster (first steps chosen on PET-MAD-S v1.6.0, corrected to them), in the DFT code, 2 runs (107 atoms): 198 to 334 s each on 8 vCPUs (AMD EPYC, Intel Xeon).", "r²SCAN+rVV10 points of a first look at a cluster (first steps chosen on PET-OMat-S v1.0.0, corrected to them), in the DFT code, 6 runs (107 atoms): 90 to 496 s each on 8 vCPUs (AMD EPYC, AMD EPYC 9755, Intel Xeon).", "r²SCAN+rVV10 points that relax a cluster, in the DFT code, 9 runs (107 atoms): 126 to 1,605 s each on 8 vCPUs (AMD EPYC, AMD EPYC 9755, Intel Xeon).", "r²SCAN+rVV10 points that relax a cluster, with the search for lower states, in the DFT code, 5 runs (107 atoms): 418 to 2,082 s each on 16 vCPUs (Intel Xeon, Intel Xeon 6975P-C).", "PBEsol points that relax a cluster, with the search for lower states, in the DFT code, 2 runs (107 atoms): 196 to 246 s each on 16 vCPUs (Intel Xeon, Intel Xeon 6975P-C).", "rev-vdW-DF2 points that relax a cluster, with the search for lower states, in the DFT code, 2 runs (107 atoms): 271 to 356 s each on 16 vCPUs (Intel Xeon 6975P-C).", "r²SCAN+rVV10 single points of a cluster lifted off its slab, with the search for lower states, in the DFT code, 2 runs (3 atoms): 125 to 186 s each on 8 vCPUs (AMD EPYC 9755)."]}